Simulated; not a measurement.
{"what": "One Ar atom of 25 eV hits a rearranged form of bare monoclinic HfO₂(001), along the normal, as an ion from a plasma would", "aimed_at": "a point 0.1 Å from the highest Hf atom", "series": "Other records change one of the energy, the projectile, the angle, the aim and the surface.", "method": "Born–Oppenheimer dynamics on r²SCAN forces from plane-wave PAW DFT in VASP, at a cutoff of 400 eV, with the PAW files O_GW_new, Hf_sv_GW and Ar_GW, the Γ point, Gaussian smearing of 0.08 eV and no dipole correction. Our script moved the atoms by velocity Verlet, with a varying time step. The slab was relaxed in r²SCAN, to forces of 0.03 eV/Å, and starts at rest, with no thermal or zero-point motion. The Ar arrives as a neutral atom with 25 eV far from the surface, and stands for an ion that has been neutralised on its way in. The atoms at the slab's back are on weak springs, with friction and a mass of at least 16 daltons, so that they take up the shock as a deep solid would. Atoms over 5.8 Å to the side of the first contact have a weaker friction, which takes up what would have spread sideways, unless the projectile has touched them or they're off their sites. Spin-polarised states are tried as atoms come loose. They're also tried every 70 steps while a bond is broken. From 105 fs on, up to 32 more trials come every four steps while a recoil of B, C, N, O, S, Se, Mo or W that has been torn from its bonds has no moment, or has come back with a high spin (when a lower one is tried), and up to 20 of them every ten steps while a bond is broken and there's no spin. A torn recoil counts as loose. If a trial's state is lower, and the atom or group that gains the moment is loose, that gets the difference back as motion, having been pulled back by too high a state. Otherwise the difference is lost. Whatever comes clear of the slab is taken out of the cell, and its energy is corrected for the rest of its way by calculating it and the slab apart. The run ends 60 fs after the last atom had 1 eV or was on its way out, or at a limit of time or steps. It goes on for up to 510 fs after the hardest collision while a halogen, or a projectile heavier than He, is driven in and most of the energy is potential, since it may then rebound. If a bond has changed, an atom other than H is over 2 Å from its place, or the slab has gained or lost an atom, it's then relaxed with its back held, which is a sudden quench.", "surface": "The slab was cut from the bulk crystal, with 4 trilayers, of which the lowest is held. Its back is bare and relaxed. All that, and any count in its name, describes the surface as it was first made. A further search with nothing added, on learned potentials and then in DFT, found a rearranged form, which is the start here. Its energy against the first, in eV a cell, is -0.35 in r²SCAN+rVV10, -0.07 in RPBE and -0.15 in rev-vdW-DF2. Back bonds broken: 2 Hf–O. New ones: 2 Hf–O. A real surface needn't have this form. For this impact it was repeated sideways, to 2 times the area. The cell is Hf₆₄O₁₂₈, over 211 Å², and 10.0 Å thick. Here only 32 atoms count as its back, and the rest are free.", "known_errors": "This is one trajectory, and no yield or mean. The first collision changes smoothly with the aim and the energy, but what leaves and what damage stays can change wholly with a shift of a few tenths of an Å, as a real surface's vibrations would bring. The surface is undamaged, where one under a plasma is soon disordered. The electrons stay in their ground state, so an ion's neutralisation energy and any heating of the electrons are left out. Along the part of its path that lies no more than 1 Å outside the slab, Lindhard and Scharff's formula puts the projectile's loss to them at 0.4 eV (2% of its energy), which is only a rough guide for so slow an atom, and ignores the slab's gap, which should lessen it. The usual cells' sizes and frictions were tested with the learned potential NEP89 and a ZBL repulsion, on 780 impacts of Ar at 25 to 75 eV on 13 surfaces, against cells of about 800 to 1,500 atoms, which for the amorphous ones were wider but no deeper. The projectile's fate was the same in 97%, and the energy that it kept differed by a mean 0.4% of the impact's. Where either cell lost an atom off its top, both lost as many in about 70%. The counts of broken bonds differed by 28% of their mean. This sort of impact hasn't been checked against measurements.", "depths": "Depths count down from the host's top, which is the highest atom of its own elements in the slab at rest, outside any loose molecule, and are negative above that. Bonds are judged by distance.", "first_atoms_near_the_line_of_flight_in_r²SCAN": [{"atom": "O", "depth_Å": 0.0, "off_the_line_by_Å": 1.72, "bonded_to": "2 Hf", "its_shortest_bond_Å": 1.93, "Bader_charge_e": -1.2}, {"atom": "Hf", "depth_Å": 0.91, "off_the_line_by_Å": 0.1, "bonded_to": "5 O", "its_shortest_bond_Å": 1.93, "Bader_charge_e": 2.56}, {"atom": "O", "depth_Å": 0.21, "off_the_line_by_Å": 1.97, "bonded_to": "2 Hf", "its_shortest_bond_Å": 1.96, "Bader_charge_e": -1.25}, {"atom": "O", "depth_Å": 1.6, "off_the_line_by_Å": 1.9, "bonded_to": "3 Hf", "its_shortest_bond_Å": 2.04, "Bader_charge_e": -1.32}], "outcome_in_r²SCAN": "The Ar is reflected, and keeps 12.15 eV (48.6% of its energy). Nothing else leaves within 297 fs. No bond is left broken or new.", "the_trajectory_in_r²SCAN": {"fs": 297, "steps": 127, "the_projectile's_greatest_depth_Å": -0.58, "its_closest_approaches_Å": {"Hf": 1.57, "O": 2.04}, "what_came_clear": [{"what": "Ar", "through": "the top", "clear_after_fs": 67, "kinetic_energy_far_away_eV": 12.15, "degrees_from_the_normal": 30, "turned_by_degrees": 150, "cost_of_the_rest_of_its_way_when_taken_out_eV": 0.02}], "greatest_kinetic_energy_of_one_of_the_slab's_atoms_eV": {"O": {"in_the_trajectory": 1.39, "from_a_head-on_collision_of_two_free_atoms": 20.42}, "Hf": {"in_the_trajectory": 10.28, "from_a_head-on_collision_of_two_free_atoms": 14.94}}, "where_the_energy_is_at_the_end_eV": {"the_motion_of_all_that_left": 12.15, "the_motion_of_all_that_stayed": 5.67, "potential_energy": 5.73, "taken_up_by_friction": 1.89, "lost_by_the_total's_error": -0.44}, "some_steps": {"columns": ["fs", "the projectile's depth, Å", "its kinetic energy, eV", "its nearest atom, Å", "the slab's kinetic energy, eV", "the potential energy, eV"], "rows": [[1.2, -3.47, 25.02, "O 3.87", 0.0, -0.02], [7.1, -2.82, 25.04, "O 3.30", 0.0, -0.04], [13.0, -2.17, 24.93, "O 2.77", 0.0, 0.07], [18.9, -1.53, 23.85, "O 2.32", 0.04, 1.1], [26.2, -0.81, 12.92, "Hf 1.74", 0.63, 11.39], [30.2, -0.6, 1.67, "Hf 1.57", 3.17, 20.3], [39.9, -0.95, 10.95, "Hf 2.25", 11.07, 3.0], [48.6, -1.52, 12.13, "O 2.85", 9.22, 3.77], [57.1, -2.08, 12.18, "O 3.35", 7.04, 5.88], [65.6, -2.64, 12.17, "O 3.83", 5.8, 7.13], [107.8, null, null, null, 5.22, 7.72], [275.8, null, null, null, 6.52, 5.1]]}}, "the_hardest_collision": {"about": "The step with the greatest force on the projectile, before anything had left. Its potential energy counts from the slab at rest and the projectile far away, and is a single point in each method on r²SCAN's structures.", "fs": 30.2, "depth_Å": -0.6, "nearest_atom": "Hf", "distance_Å": 1.57, "r²SCAN_force_eV_per_Å": 72.6, "the_projectile's_kinetic_energy_eV": 1.67, "potential_energy_eV": {"r²SCAN": 20.3, "r²SCAN+rVV10": 20.13, "PBEsol": 19.57, "RPBE": 21.06}, "the_methods'_spread": "1.49 eV, which is 6% of the impact's energy"}, "starting_structure": {"about": "36 atoms at and beneath the first contact, relaxed in r²SCAN. All places are in Cartesian Å, with x and y from the aim, and z from the host's top. The line of flight crosses x = y = 0 at z = -0.91.", "cell": [[10.179, 10.368, 0.0], [-10.179, 10.368, 0.0], [0.0, 0.0, 24.0]], "r²SCAN_gap_on_these_k-points_eV": 4.3, "atoms": ["O -0.88 1.47 0.00", "O 4.21 1.47 0.00", "O -0.59 -4.28 -0.07", "O -1.44 -1.34 -0.21", "O 3.64 -1.34 -0.21", "O 1.98 3.78 -0.23", "O -3.11 3.78 -0.23", "Hf -0.09 -0.03 -0.91", "Hf 5.00 -0.03 -0.91", "Hf -5.18 -0.03 -0.91", "Hf 0.61 4.95 -1.07", "Hf -2.08 2.46 -1.20", "Hf 3.01 2.46 -1.20", "Hf -1.48 -2.97 -1.30", "Hf 3.61 -2.97 -1.30", "O 1.55 1.09 -1.60", "O -3.54 1.09 -1.60", "O 1.87 -3.99 -1.66", "O -3.22 -3.99 -1.66", "O -0.41 3.46 -2.15", "O -0.02 -1.72 -2.32", "O -0.82 0.80 -2.63", "O 4.26 0.80 -2.63", "O -0.49 -4.38 -2.73", "O 2.30 3.21 -3.07", "O -2.79 3.21 -3.07", "O -2.45 -2.09 -3.08", "O 2.64 -2.09 -3.08", "Hf 0.84 1.85 -3.50", "Hf 1.01 -3.19 -3.56", "Hf -1.33 -0.74 -3.99", "Hf 3.76 -0.74 -3.99", "O 2.08 0.49 -4.33", "O -3.01 0.49 -4.33", "O 0.21 -1.85 -4.94", "O -0.25 0.81 -5.27"]}, "run_times": ["r²SCAN relaxation in VASP, 2 runs (192 atoms): 1,880 to 4,073 s each on 32 vCPUs (AMD EPYC, Intel Xeon).", "single points of a free atom or molecule in VASP, in several spin states (r²SCAN) (1 atoms): 32 s on 16 vCPUs (AMD EPYC).", "a leg of a r²SCAN trajectory in VASP, 5 runs (193 atoms): 1,724 to 7,635 s each on 32 vCPUs (AMD EPYC, Intel Xeon).", "single points in VASP (r²SCAN, r²SCAN+rVV10, PBEsol, RPBE), 2 runs (192 to 193 atoms): 653 to 909 s each on 32 vCPUs (AMD EPYC).", "single points of a free atom or molecule in VASP, in several spin states (r²SCAN, r²SCAN+rVV10, PBEsol, RPBE) (1 atoms): 54 s on 16 vCPUs (AMD EPYC).", "r²SCAN single point in VASP, with Bader's charges by critic2 (192 atoms): 563 s on 32 vCPUs (AMD EPYC)."]}